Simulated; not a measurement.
{"formula": "PdNb4S8", "space_group": "P6_3/mmc", "property": "orbital make-up of the electronic states", "method": {"name": "r²SCAN, with Löwdin's projections of the states", "program": "our DFT code", "known_error": "In our tests on 61 crystals, our DFT code and VASP agreed within 0.05 eV on a centre and 1 point on a share nine times in ten, but another choice of orbitals often changes a share by 10 to 60% of itself, and typically moves a centre by 0.1 eV, or by 0.3 for an early metal's d and 0.7 for a metal's p."}, "notes": ["Our DFT code projects the states on free atoms' orbitals, made orthogonal by Löwdin's method, and our own script averages over energy, so counts and shares are approximate.", "A shell's centre is the mean energy of the middle 80% of its filled states, over all its element's atoms, and its marks are the means around their 10% and 90% points. Its count includes its share of the bonds, so a formally empty shell has one too.", "Energies are from the Fermi level, and states are counted down to −12 eV, or −17 for Nb 4d and S 3p. A shell may have gaps between its marks, so its centre is a mean and needn't be a level. Weight in a distant band can pull a mark far out, and the centre too.", "Densities of states are of both spins, and are converged to about 5%, except beside narrow peaks and in dips. Those at the Fermi level are averaged over about 0.1 eV, so beside a steep edge they take in its tail.", "The rest of the states lies in shells that aren't named, such as most elements' outer s, or in no orbital, as between the atoms. Most metals' empty p shells aren't projected on, so their neighbours' counts and shares take in part of that weight."], "structure": {"cell": {"a": 6.725, "c": 12.272}, "sites": [["Pd", "2a", 0, 0, 0], ["Nb", "2b", 0, 0, 0.25], ["Nb", "6h", 0.4924, 0.9848, 0.25], ["S", "4f", "1/3", "2/3", 0.1181], ["S", "12k", 0.1685, 0.337, 0.6261]], "relaxed_in": "r²SCAN", "starting_structure": "a guess, made by putting other elements into another crystal's structure, and relaxing or resizing it with learned potentials"}, "values": {"filled_shells": {"Pd 4d": {"electrons_per_atom": 8.9, "centre_eV": -3.36, "lower_mark_eV": -5.6, "upper_mark_eV": -1.2}, "Nb 4d": {"electrons_per_atom": 4.1, "centre_eV": null, "lower_mark_eV": null, "upper_mark_eV": -0.4}, "S 3p": {"electrons_per_atom": 4.4, "centre_eV": -3.76, "lower_mark_eV": -5.8, "upper_mark_eV": -1.6}}, "states_at_the_fermi_level_per_eV_per_atom": 0.64, "mean_states_per_eV_per_atom_in_ranges_from_the_fermi_level": {"−1.5 to 0 eV": 0.49, "−0.3 to 0 eV": 0.55, "0 to 0.3 eV": 0.53, "0 to 1.5 eV": 0.21}, "shares_at_the_fermi_level_percent": {"Nb 4d": 46, "S 3p": 31, "Pd 4d": 17, "the rest": 6}, "states_at_the_fermi_level_per_eV_per_atom_of_its_element": {"Pd 4d": 1.41, "Nb 4d": 0.97, "S 3p": 0.32}}, "ground_state": {"method": "r²SCAN", "program": "our DFT code", "energy_above_hull_meV_per_atom": 0, "magnetic_order": "none"}, "notes_on_the_results": {"notes": ["Part of Nb 4d lies far down, among the s bands, which pull its lower mark down to −9.2 eV, and can pull its centre too, which comes out at −3.19 eV, so neither is given as a value.", "Within 1.5 eV of the Fermi level the density of states, per eV and atom and averaged over about 0.1 eV, is highest (0.65) at −0.45 eV. It stays above half of that from −1.03 to +0.28 eV. Unaveraged, it is under 0.002, as in a gap or a very light band, from about +1.07 to +1.67 eV."]}, "run_times": {"this_property": ["Our DFT code, r²SCAN single point with density of states (26 atoms, 108 k-points, 726-point k-mesh for the density of states): 34 s on 16 vCPUs (AMD EPYC)."]}}